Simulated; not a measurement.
{"property": "how strain changes a point defect's energies", "host": "monoclinic HfO2", "formula": "HfO2", "defect": "Ca on a site of Hf paired with F on a site of O", "symbol": "Ca_Hf–F_O", "method": "Plane-wave PAW DFT, in a supercell of 144 sites with one k-point away from Γ, Gaussian smearing of 0.01 eV and no symmetry, at 0 K and without vibrations, dispersion or spin–orbit coupling. Each charge starts from its own lowest site, structure and spin, which a search of many sites, rebonded shapes and random moves had found in r²SCAN and HSE06, without strain and with an older build. HSE06 relaxed the atoms to 0.005 eV/Å without strain, and to 0.01 at each strain of the series. DD-r²SCAN and r²SCAN each moved the atoms again, without strain. Each method has its own lattice and elastic constants, and its cutoff's middle is 510 eV in HSE06, 570 eV in DD-r²SCAN and 570 eV in r²SCAN. DD-r²SCAN is a dielectric-dependent global hybrid on r²SCAN, whose 22.0% of exact exchange is the inverse of r²SCAN's optical permittivity. Each relaxed cell was searched for lower electronic states. A strained one starts from the unstrained structure and magnetic order, so another form may come lower under strain. Dipoles come from the stress less the perfect supercell's, averaged over the defect's own symmetry. Charged formation energies have Kumagai and Oba's correction, with r²SCAN's static permittivity and its slope in the strain. Their dipoles take the band edge's own slope, in place of the program's estimated offset.", "known_error": "Against measurements, and as a share of their mean size, HSE06 missed the volumes of 12 dopants in Si, Ge, GaAs and diamond by 20% on average, the pressure shifts of 16 levels in Si, Ge, GaAs and InP by 19%, and the traceless dipoles of 6 defects in Si and diamond by 26%, with every clear sign right. Most of those levels' shifts are largely the band's own. No other host was checked, and so no oxide or nitride.", "definitions": "Strain and stress are positive in tension. The conventional cell's a lies along x and its b in the plane of x and y, and tensors are listed as xx, yy, zz, yz, xz and xy. The elastic dipole is minus the formation energy's slope in the strain, with the atoms' chemical potentials fixed. The relaxation volume is that energy's slope in the pressure, where 1 Å³ is 6.24 meV/GPa. It's the crystal's change of volume at a fixed number of sites. An atom's listed neighbours are only its nearest, and may leave out bonds that are over about a tenth longer. A charged defect's values depend on where its electrons go, and have the Fermi level tied to the valence band's top unless they name the conduction band. Where a strain splits either edge, dipoles and slopes take its mean, while the series takes the highest valence state and the lowest conduction one. Under biaxial strain the crystal is a film on the named plane with a free face, and under uniaxial stress a bar along the named direction with free sides, both by linear elasticity. The values hold only for the printed form and its copies under the host's symmetry. Any form on an unlike site or along an unlike bond wasn't strained, though it can lie close in energy and have slopes of the other sign.", "notes": ["By the search it can also take the charge +1, at which it wasn't strained."], "host_crystal": {"space_group": "P2_1/c", "a_b_c_Å": {"HSE06": [5.127, 5.174, 5.302], "DD-r²SCAN": [5.102, 5.164, 5.274], "r²SCAN": [5.113, 5.182, 5.295]}, "β_in_HSE06_degrees": 99.6, "volume_per_atom_Å3": {"HSE06": 11.56, "DD-r²SCAN": 11.42, "r²SCAN": 11.53}, "bulk_modulus_GPa": {"HSE06": 209, "DD-r²SCAN": 202, "r²SCAN": 195}, "elastic_constants_in_HSE06_GPa": {"C11": 358, "C12": 180, "C13": 107, "C15": 45, "C22": 421, "C23": 174, "C25": -9, "C33": 305, "C35": 2, "C44": 97, "C46": -11, "C55": 101, "C66": 141}, "band_gap_eV": {"HSE06": 5.72, "DD-r²SCAN": 6.59, "r²SCAN": 4.59}, "gap_under_pressure_meV_per_GPa": {"HSE06": 0.4, "DD-r²SCAN": 7.8, "r²SCAN": 5.4}, "dipole_to_add_per_unit_charge_for_the_conduction_band_in_HSE06_eV": [0.9, 1.7, -2.1, 0.0, -2.7, 0.0]}, "states": [{"charge": -1, "net_spin_μB": 0, "structure_in_HSE06": {"point_group_within_0.1_Å": "1", "in_words": "One Ca has 6 O at 2.19 to 2.39 Å and 1 F at 2.24 Å, and lies on a site of Hf, which in the perfect crystal has 7 neighbours at a mean 2.15 Å. One F has 2 Hf at 2.09 to 2.21 Å, 1 Ca at 2.24 Å and 1 O at 2.47 Å, and lies on a site of O, which in the perfect crystal has 3 neighbours at a mean 2.08 Å.", "nearest_atoms_Å": ["Ca -0.64 -0.84 0.36", "F 0.65 0.83 -0.38", "Hf 2.42 1.91 -0.08", "O 1.28 -1.85 0.67", "Hf -0.20 1.45 -2.33", "O -1.35 -2.33 -1.17", "O -1.81 -2.40 1.60", "O 0.21 -0.02 2.33", "O -2.29 0.43 1.41", "O -1.73 0.37 -1.38", "O 1.56 2.50 -1.95"]}, "Bader_charges_and_volumes_in_HSE06": "Ca +1.60 e and 10.4 Å³; F -0.81 e and 11.8 Å³; the perfect host's Hf +2.77 e and 9.8 Å³; the perfect host's O -1.39 e and 12.5 Å³", "elastic_dipole_eV": {"HSE06": [13.7, 8.5, 7.3, -0.5, 1.0, 2.5], "DD-r²SCAN": [14.4, 8.5, 8.4, -0.4, 1.0, 2.5], "r²SCAN": [13.7, 8.2, 7.9, -0.4, 1.0, 2.4]}, "relaxation_volume_Å3": {"HSE06": 7.6, "DD-r²SCAN": 8.5, "r²SCAN": 8.3}, "relaxation_volume_with_the_Fermi_level_at_the_conduction_band_Å3": {"HSE06": 7.5, "DD-r²SCAN": 7.2, "r²SCAN": 7.4}, "slopes_of_the_formation_energy": {"meV_per_%_of_biaxial_strain": {"(0 0 1)": {"HSE06": -152, "DD-r²SCAN": -146, "r²SCAN": -141}}, "meV_per_%_of_strain_under_uniaxial_stress": {"[1 0 0]": {"HSE06": -90, "DD-r²SCAN": -99, "r²SCAN": -93}}}}], "agreement_of_the_methods": "Each of the defect's volumes and slopes has 3 methods. Of the 4 that aren't close to zero, they agree on every sign, and their range is a median 8% of the largest size.", "series_in_HSE06": {"hydrostatic_pressure": {"volume_change_%": [-1.5, 0.0, 1.5], "pressure_GPa": [3.05, 0.0, -3.16], "band_gap_eV": [5.732, 5.718, 5.723], "charge_-1": {"change_in_formation_energy_meV": [156, 0, -146], "mean_distance_from_Ca_to_its_6_nearest_O_Å": [2.28, 2.293, 2.308], "mean_distance_from_F_to_its_2_nearest_Hf_Å": [2.148, 2.153, 2.161]}}, "biaxial_strain_on_(0 0 1)": {"strain_%": [-2.0, -1.0, 0.0, 1.0, 2.0], "stress_GPa": [-8.91, -4.41, 0.0, 4.24, 8.28], "volume_change_per_unit_strain": 1.08, "band_gap_eV": [5.882, 5.782, 5.718, 5.67, 5.63], "rise_of_the_valence_top_beyond_its_mean_slope_meV": [-37, -8, 0, -7, -28], "charge_-1": {"change_in_formation_energy_meV": [316, 154, 0, -149, -292], "mean_distance_from_Ca_to_its_6_nearest_O_Å": [2.275, 2.284, 2.293, 2.303, 2.313], "mean_distance_from_F_to_its_2_nearest_Hf_Å": [2.145, 2.149, 2.153, 2.157, 2.161]}}, "uniaxial_stress_along_[1 0 0]": {"strain_%": [-1.0, 0.0, 1.0], "stress_GPa": [-2.48, 0.0, 2.59], "volume_change_per_unit_strain": 0.49, "band_gap_eV": [5.737, 5.718, 5.7], "charge_-1": {"change_in_formation_energy_meV": [89, 0, -93], "mean_distance_from_Ca_to_its_6_nearest_O_Å": [2.29, 2.293, 2.297], "mean_distance_from_F_to_its_2_nearest_Hf_Å": [2.153, 2.153, 2.154]}}}, "run_times": ["HSE06 relaxation and search for lower states of the perfect supercell, in the DFT code (144 atoms): 42 s on one H200.", "HSE06 relaxation and search for lower states, in the DFT code (144 atoms): 47 s on one H100.", "HSE06 relaxations and searches for lower states under strain of the perfect supercell, in the DFT code, 2 runs (144 atoms): 76 to 92 s each on one H200.", "HSE06 relaxations and searches for lower states under strain of the perfect supercell, in the DFT code (144 atoms): 138 s on one H100.", "HSE06 relaxations and searches for lower states under strain, in the DFT code (144 atoms): 285 s on one H100.", "DD-r²SCAN relaxation and search for lower states of the perfect supercell, in the DFT code (144 atoms): 56 s on one H200.", "DD-r²SCAN relaxation and search for lower states, in the DFT code (144 atoms): 66 s on one H100.", "r²SCAN relaxation and search for lower states of the perfect supercell, in the DFT code (144 atoms): 178 s on 16 vCPUs (AMD EPYC).", "r²SCAN relaxation and search for lower states, in the DFT code (144 atoms): 235 s on 16 vCPUs (Intel Xeon 6975P-C)."]}